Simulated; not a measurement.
{"series": "Defects between the sites in rutile SnO2, at the charge +1", "what_changes": "the guest", "about": "These values are gathered from the members' own records, and the series may have further members that aren't given here. A pair of members is compared in the methods that have both. The methods disagree on it if two put it in opposite orders, each by more than any stated margin, and it's otherwise too close to tell if one is within that margin. Signs are counted likewise. A percentage is null where the mean size is within the margin. Agreement between methods doesn't show that they're right.", "quantities": [{"quantity": "the relaxation volume with the Fermi level tied to the conduction band's edge, in Å³", "methods_and_checks": ["Plane-wave PAW DFT, from supercells' stresses, with each method on its own lattice. Against measurements, and as a share of their mean size, HSE06 missed the volumes of 12 dopants in Si, Ge, GaAs and diamond by 20% on average, the pressure shifts of 16 levels in Si, Ge, GaAs and InP by 19%, and the traceless dipoles of 6 defects in Si and diamond by 26%, with every clear sign right. Most of those levels' shifts are largely the band's own. No other host was checked, and so no oxide or nitride."], "members": [{"member": "an interstitial H", "HSE06": 10.9, "DD-r²SCAN": 10.6, "r²SCAN": 10.6}, {"member": "an interstitial O", "HSE06": 17.7, "DD-r²SCAN": 16.8, "r²SCAN": 17.0}], "agreement": {"margin": 0.7, "all methods": {"on_each_member's_sign": {"agree": 2, "disagree": 0}, "on_each_pair's_order": {"agree": 1, "disagree": 0}}, "DD-r²SCAN against HSE06": {"on_each_member's_sign": {"agree": 2, "disagree": 0}, "on_each_pair's_order": {"agree": 1, "disagree": 0}, "mean_difference": -0.6, "mean_absolute_difference_as_percent_of_the_mean_size": 4.2, "mean_absolute_difference_in_changes_between_members_as_percent_of_their_mean_size": 8.8}, "r²SCAN against HSE06": {"on_each_member's_sign": {"agree": 2, "disagree": 0}, "on_each_pair's_order": {"agree": 1, "disagree": 0}, "mean_difference": -0.5, "mean_absolute_difference_as_percent_of_the_mean_size": 3.5, "mean_absolute_difference_in_changes_between_members_as_percent_of_their_mean_size": 5.9}}}]}